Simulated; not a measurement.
{"material": "R-3m As(0001) on F-43m CdTe(110)", "family": "metals on semiconductors and insulators", "design": {"substrate": "CdTe", "film": "As", "fit": 1}, "method": "One abrupt interface between two stoichiometric slabs in vacuum, at 0 K, with the film strained to the substrate. Indices are on the axes of each space group's standard setting. Each crystal was relaxed beforehand in r²SCAN+rVV10 in VASP. The learned potential PET-MAD ranked its faces and endings, and with D3 chose the arrangement, and but for magnetic metals and some other magnets set the film's thinning and inner displacements and each slab's far face, which DFT holds as they are. r²SCAN+rVV10 in our DFT code (PAW, 480 eV, dipole correction) relaxed up to 6 Å on each side of the interface, and the same atoms of each slab alone, for up to three pairs of endings. The values are those of the pair with the highest work of separation less the cost of its two cuts, which is the potential's less what the bare slabs gain in DFT. Band edges are those of the unstrained bulk crystals in HSE06, plus any spin–orbit shift from r²SCAN in VASP, lined up by the atoms' potentials in each slab's middle, and followed to the interface along any field there.", "check_against_measurements": {"summary": "The barriers were compared with published measurements on 249 pairs, whatever face was measured and with a pair's two barriers related by its measured gap, and were 0.45 eV off for electrons and 0.53 for holes (root mean square), with the largest misses on wide gaps. Their differences between two substrates under one metal beat predicting none, though for electrons only narrowly without the gaps of over 5 eV, but those between two metals on one substrate didn't: they were 0.44 eV off against 0.38, though 70% of those measured at 0.2 eV or more had the right sign. The works were compared with those of 62 pairs, mostly from liquid drops on ceramics or glass and then raised by 28% (the median by which the solid metals' calculated surface energies exceed their liquids' measured surface tensions), and were 0.76 J/m² too high on average, most of all on nitrides, SiC and diamond, and their differences were worse than predicting none (1.04 against 0.54 J/m²). The dipole is unchecked. Where two metals' barriers were calculated to differ by 0.65 eV or more, the measured difference was typically a third of that, so a ranking of metals is the calculation's, and may not hold in real contacts. The 25 electron barriers that were calculated at 0.6 eV or less, with 1.5 eV or more for holes, were 0.5 eV too low on average. About a fifth of the library was added after this comparison: most of its magnets, ordered alloys and semimetals, every crystal of over 24 atoms, and those with Pr, Nd or a noble gas. Eleven electron barriers with those metals, seven of them Cr's, were then 0.77 eV off, or 0.43 without Cr on BN, which was 2.2 eV too low. Three more were stopped unfinished.", "properties": {"electron barrier": {"bar": "missed, with an error in a change of substrate of 0.63 eV, against a bar of 0.40 and 1.31 for predicting no change", "least_change_taken_as_resolved": "0.65 eV"}, "hole barrier": {"bar": "missed, with an error in a change of substrate of 0.80 eV, against a bar of 0.40 and 1.71 for predicting no change", "least_change_taken_as_resolved": "0.8 eV"}}, "failed": {"a barrier's change between two metals on one substrate": "an error of 0.44 eV, against a bar of 0.40 and 0.38 for predicting no change", "work of separation": "an error in a change of 1.04 J/m², against a bar of 0.45 and 0.54 for predicting no change"}}, "known_limit": "Against measurements of liquid metals on crystals with a gap, this method's works of separation did worse than predicting no change. They are those of ideal, clean faces, and can be many times the measured ones, above all on diamond, SiC and nitrides. Our DFT code often warns that a k-mesh, which is shifted off Γ, lacks the crystal's symmetry. For 107 bulk crystals with that warning, the HSE06 gaps were within 0.1 eV of VASP's. Its effect on the slabs is untested.", "warnings": ["Nothing tests how far the two crystals would react in time, or whether this interface could be grown. Other faces, endings or oxygen contents can give very different values."], "caution": "Some of these results are doubtful; see the notes after them.", "substrate": {"formula": "CdTe", "space_group": "F-43m", "lattice_lengths_A": [6.527, 6.527, 6.527], "face": "(110)", "cells_in_the_ending": 1, "outer_planes_before_relaxing": "CdTe, CdTe at 2.3 Å", "on_the_relaxed_bare_face": "each element's outermost atom lies at a depth of 0.0 Å for Te and 0.8 Å for Cd", "hse06_gap_eV": 1.29, "r2scan_rvv10_gap_without_spin_orbit_coupling_eV": 1.17, "spin_orbit_coupling_included": true, "bare_ionisation_energy_eV": 5.45, "bare_electron_affinity_eV": 4.16}, "film": {"formula": "As", "space_group": "R-3m", "lattice_lengths_A": [3.765, 3.765, 10.711], "face": "(0001)", "cells_in_the_ending": 1, "outer_planes_before_relaxing": "As, As at 1.3 Å", "note": "The lattice lengths are the unstrained crystal's, and the bare levels the strained film's.", "bare_work_function_eV": 4.37}, "fit": "10 cells of As(0001) on 4 of CdTe(110), with [10-10] along [001], in 120.5 Å² and 160 atoms; the film is strained by +0.1% and −1.9% in the plane and +2.4% along its normal", "values": {"electron_barrier_eV": 0.25, "hole_barrier_eV": 1.04, "work_of_separation_J_per_m2": 0.23, "shortest_distance_across_A": 3.34, "interface_dipole_eV": -0.04}, "standard_errors": {}, "definitions": {"electron_barrier_eV": "The substrate's conduction edge less the Fermi level.", "hole_barrier_eV": "The Fermi level less the substrate's valence edge.", "work_of_separation_J_per_m2": "The energy to part the interface into two relaxed slabs, with the film still strained.", "shortest_distance_across_A": "The shortest distance between an atom of the substrate and one of the film.", "interface_dipole_eV": "How far joining raises the film's levels against the substrate's, from where a common vacuum level puts them."}, "search": ["the learned potential PET-MAD, with D3's dispersion, relaxed 32 placings, and has a work of separation of 0.26 J/m² for this one", "CdTe ends, before relaxing and in one cell of its face, in CdTe, CdTe at 2.3 Å", "As ends, before relaxing and in one cell of its face, in As, As at 1.3 Å"], "other_endings": [], "bonding": "shortest distance across 3.34 Å (As–Cd, the film's atom first); contacts within 1.17 times their covalent radii and 0.7 Å of both atoms' shortest: none", "structure": {"cell_A": [[0.0, 6.527, 0.0], [-18.461, 0.0, 0.0], [0.0, 0.0, 50.4]], "symbols": "Cd Te Cd Te Cd Te Cd Te Cd Te Cd Te Cd Te Cd Te Cd Te Cd Te Cd Te Cd Te Cd Te Cd Te Cd Te Cd Te Cd Te Cd Te Cd Te Cd Te Cd Te Cd Te Cd Te Cd Te Cd Te Cd Te Cd Te Cd Te Cd Te Cd Te Cd Te Cd Te Cd Te Cd Te Cd Te Cd Te Cd Te Cd Te Cd Te Cd Te As As As As As As As As As As As As As As As As As As As As As As As As As As As As As As As As As As As As As As As As As As As As As As As As As As As As As As As As As As As As As As As As As As As As As As As As As As As As As As As As", "substrate_atoms": 80, "positions_from_the_learned_potential_A": [[-11.54, 3.73, 7.68], [-13.85, 5.04, 6.87], [-13.85, 6.46, 9.29], [-11.54, 1.58, 9.42], [-11.54, 3.26, 11.68], [-13.85, 4.9, 11.68], [-13.85, 6.53, 13.99], [-11.54, 1.63, 13.99], [-11.54, 3.26, 16.3], [-13.85, 4.9, 16.3], [-13.85, 0.0, 18.6], [-11.54, 1.63, 18.6], [-11.54, 3.26, 20.91], [-13.85, 4.9, 20.91], [-13.85, 0.0, 23.22], [-11.54, 1.63, 23.22], [-11.5, 3.22, 25.56], [-13.84, 4.85, 25.49], [-13.88, 0.42, 27.29], [-11.57, 1.78, 27.95], [-6.93, 3.73, 7.68], [-9.23, 5.04, 6.87], [-9.23, 6.46, 9.29], [-6.93, 1.58, 9.42], [-6.92, 3.26, 11.68], [-9.23, 4.9, 11.68], [-9.23, 6.53, 13.99], [-6.92, 1.63, 13.99], [-6.92, 3.26, 16.3], [-9.23, 4.9, 16.3], [-9.23, 0.0, 18.6], [-6.92, 1.63, 18.6], [-6.92, 3.26, 20.91], [-9.23, 4.9, 20.91], [-9.23, 0.0, 23.22], [-6.92, 1.63, 23.22], [-6.93, 3.24, 25.54], [-9.22, 4.89, 25.53], [-9.26, 0.32, 27.51], [-6.93, 1.75, 27.91], [-2.31, 3.73, 7.68], [-4.62, 5.04, 6.87], [-4.62, 6.46, 9.29], [-2.31, 1.58, 9.42], [-2.31, 3.26, 11.68], [-4.62, 4.9, 11.68], [-4.62, 6.53, 13.99], [-2.31, 1.63, 13.99], [-2.31, 3.26, 16.3], [-4.62, 4.9, 16.3], [-4.62, 0.0, 18.6], [-2.31, 1.63, 18.6], [-2.31, 3.26, 20.91], [-4.62, 4.9, 20.91], [-4.62, 0.0, 23.22], [-2.31, 1.63, 23.22], [-2.36, 3.22, 25.56], [-4.63, 4.89, 25.53], [-4.6, 0.32, 27.51], [-2.29, 1.77, 27.95], [-16.16, 3.73, 7.68], [-0.0, 5.04, 6.87], [-0.0, 6.46, 9.29], [-16.16, 1.58, 9.42], [-16.15, 3.26, 11.68], [0.0, 4.9, 11.68], [-18.46, 6.53, 13.99], [-16.15, 1.63, 13.99], [-16.15, 3.26, 16.3], [-18.46, 4.9, 16.3], [0.0, 0.0, 18.6], [-16.15, 1.63, 18.6], [-16.15, 3.26, 20.91], [0.0, 4.9, 20.91], [0.0, 0.0, 23.22], [-16.15, 1.63, 23.22], [-16.16, 3.23, 25.56], [-0.02, 4.84, 25.49], [-18.44, 0.42, 27.28], [-16.16, 1.82, 27.99], [-3.25, 5.65, 43.53], [-1.41, 0.22, 42.22], [-18.03, 1.34, 39.81], [-3.26, 5.7, 38.51], [-1.41, 0.26, 36.15], [-18.03, 1.35, 34.85], [-3.28, 5.77, 32.23], [-1.33, 0.28, 31.04], [-6.94, 5.65, 43.53], [-5.1, 0.22, 42.22], [-3.26, 1.34, 39.81], [-6.95, 5.7, 38.51], [-5.1, 0.26, 36.15], [-3.27, 1.35, 34.85], [-6.95, 5.82, 32.06], [-5.03, 0.31, 30.78], [-5.1, 2.39, 43.53], [-3.25, 3.48, 42.22], [-1.41, 4.6, 39.81], [-5.1, 2.44, 38.51], [-3.26, 3.52, 36.15], [-1.42, 4.62, 34.85], [-5.12, 2.54, 31.99], [-3.21, 3.66, 30.83], [-10.64, 5.65, 43.53], [-8.79, 0.22, 42.22], [-6.95, 1.34, 39.81], [-10.64, 5.7, 38.51], [-8.8, 0.26, 36.15], [-6.95, 1.35, 34.84], [-10.61, 5.77, 32.22], [-8.85, 0.31, 30.77], [-8.79, 2.39, 43.53], [-6.94, 3.48, 42.22], [-5.1, 4.6, 39.81], [-8.8, 2.44, 38.51], [-6.95, 3.52, 36.15], [-5.11, 4.62, 34.85], [-8.77, 2.54, 31.98], [-6.94, 3.7, 30.68], [-14.33, 5.65, 43.53], [-12.48, 0.22, 42.22], [-10.64, 1.34, 39.81], [-14.33, 5.7, 38.51], [-12.49, 0.26, 36.15], [-10.63, 1.35, 34.85], [-14.31, 5.71, 32.45], [-12.57, 0.28, 31.02], [-12.48, 2.39, 43.53], [-10.64, 3.48, 42.22], [-8.79, 4.6, 39.81], [-12.49, 2.44, 38.51], [-10.64, 3.52, 36.15], [-8.79, 4.62, 34.85], [-12.44, 2.51, 32.22], [-10.68, 3.67, 30.82], [-18.02, 5.65, 43.53], [-16.18, 0.22, 42.22], [-14.33, 1.34, 39.81], [-18.03, 5.7, 38.51], [-16.18, 0.26, 36.15], [-14.33, 1.35, 34.85], [-18.04, 5.71, 32.46], [-16.18, 0.24, 31.17], [-16.17, 2.39, 43.53], [-14.33, 3.48, 42.22], [-12.49, 4.6, 39.81], [-16.18, 2.44, 38.51], [-14.33, 3.52, 36.15], [-12.48, 4.62, 34.85], [-16.17, 2.48, 32.36], [-14.35, 3.6, 31.04], [-1.41, 2.39, 43.53], [-18.02, 3.48, 42.22], [-16.18, 4.6, 39.81], [-1.41, 2.44, 38.51], [-18.03, 3.52, 36.15], [-16.18, 4.62, 34.85], [-1.45, 2.51, 32.24], [-18.0, 3.6, 31.05]], "relaxed_positions_A": [[-11.54, 3.73, 7.68], [-13.85, 5.04, 6.87], [-13.85, 6.46, 9.29], [-11.54, 1.58, 9.42], [-11.54, 3.26, 11.68], [-13.85, 4.9, 11.68], [-13.85, 6.53, 13.99], [-11.54, 1.63, 13.99], [-11.54, 3.26, 16.3], [-13.85, 4.9, 16.3], [-13.85, 0.0, 18.6], [-11.54, 1.63, 18.6], [-11.54, 3.26, 20.91], [-13.85, 4.9, 20.91], [-13.85, 0.0, 23.22], [-11.54, 1.63, 23.22], [-11.49, 3.21, 25.57], [-13.83, 4.84, 25.48], [-13.88, 0.42, 27.28], [-11.57, 1.78, 27.97], [-6.93, 3.73, 7.68], [-9.23, 5.04, 6.87], [-9.23, 6.46, 9.29], [-6.93, 1.58, 9.42], [-6.92, 3.26, 11.68], [-9.23, 4.9, 11.68], [-9.23, 6.53, 13.99], [-6.92, 1.63, 13.99], [-6.92, 3.26, 16.3], [-9.23, 4.9, 16.3], [-9.23, 0.0, 18.6], [-6.92, 1.63, 18.6], [-6.92, 3.26, 20.91], [-9.23, 4.9, 20.91], [-9.23, 0.0, 23.22], [-6.92, 1.63, 23.22], [-6.93, 3.22, 25.57], [-9.22, 4.89, 25.53], [-9.26, 0.3, 27.54], [-6.93, 1.74, 27.95], [-2.31, 3.73, 7.68], [-4.62, 5.04, 6.87], [-4.62, 6.46, 9.29], [-2.31, 1.58, 9.42], [-2.31, 3.26, 11.68], [-4.62, 4.9, 11.68], [-4.62, 6.53, 13.99], [-2.31, 1.63, 13.99], [-2.31, 3.26, 16.3], [-4.62, 4.9, 16.3], [-4.62, 0.0, 18.6], [-2.31, 1.63, 18.6], [-2.31, 3.26, 20.91], [-4.62, 4.9, 20.91], [-4.62, 0.0, 23.22], [-2.31, 1.63, 23.22], [-2.36, 3.21, 25.57], [-4.63, 4.88, 25.53], [-4.59, 0.3, 27.53], [-2.28, 1.78, 27.98], [-16.16, 3.73, 7.68], [-0.0, 5.04, 6.87], [-0.0, 6.46, 9.29], [-16.16, 1.58, 9.42], [-16.15, 3.26, 11.68], [0.0, 4.9, 11.68], [-18.46, 6.53, 13.99], [-16.15, 1.63, 13.99], [-16.15, 3.26, 16.3], [-18.46, 4.9, 16.3], [0.0, 0.0, 18.6], [-16.15, 1.63, 18.6], [-16.15, 3.26, 20.91], [0.0, 4.9, 20.91], [0.0, 0.0, 23.22], [-16.15, 1.63, 23.22], [-16.16, 3.23, 25.56], [-0.02, 4.84, 25.48], [-18.44, 0.42, 27.28], [-16.16, 1.82, 27.98], [-3.25, 5.66, 43.38], [-1.4, 0.22, 42.07], [-18.02, 1.35, 39.65], [-3.26, 5.71, 38.36], [-1.41, 0.26, 35.99], [-18.03, 1.36, 34.7], [-3.27, 5.77, 32.31], [-1.35, 0.28, 31.07], [-6.94, 5.66, 43.38], [-5.1, 0.22, 42.07], [-3.25, 1.35, 39.65], [-6.95, 5.71, 38.36], [-5.1, 0.26, 35.99], [-3.26, 1.37, 34.7], [-6.95, 5.81, 32.15], [-5.04, 0.3, 30.86], [-5.1, 2.39, 43.38], [-3.25, 3.49, 42.07], [-1.41, 4.61, 39.65], [-5.1, 2.44, 38.36], [-3.26, 3.53, 35.99], [-1.41, 4.63, 34.71], [-5.12, 2.53, 32.09], [-3.22, 3.66, 30.92], [-10.63, 5.66, 43.38], [-8.79, 0.22, 42.07], [-6.95, 1.35, 39.65], [-10.64, 5.71, 38.36], [-8.79, 0.26, 35.99], [-6.95, 1.37, 34.7], [-10.62, 5.77, 32.3], [-8.85, 0.3, 30.86], [-8.79, 2.39, 43.38], [-6.94, 3.49, 42.07], [-5.1, 4.61, 39.65], [-8.79, 2.44, 38.36], [-6.95, 3.53, 35.99], [-5.1, 4.62, 34.71], [-8.77, 2.53, 32.09], [-6.95, 3.69, 30.78], [-14.33, 5.66, 43.38], [-12.48, 0.22, 42.07], [-10.64, 1.35, 39.65], [-14.33, 5.71, 38.36], [-12.49, 0.26, 35.99], [-10.63, 1.37, 34.7], [-14.32, 5.72, 32.46], [-12.54, 0.28, 31.06], [-12.48, 2.39, 43.38], [-10.63, 3.49, 42.07], [-8.79, 4.61, 39.65], [-12.49, 2.44, 38.36], [-10.64, 3.53, 35.99], [-8.79, 4.62, 34.71], [-12.46, 2.5, 32.28], [-10.67, 3.66, 30.91], [-18.02, 5.66, 43.38], [-16.17, 0.22, 42.07], [-14.33, 1.35, 39.65], [-18.02, 5.71, 38.36], [-16.18, 0.26, 35.99], [-14.33, 1.36, 34.7], [-18.03, 5.72, 32.46], [-16.18, 0.26, 31.16], [-16.17, 2.39, 43.38], [-14.33, 3.49, 42.07], [-12.48, 4.61, 39.65], [-16.18, 2.44, 38.36], [-14.33, 3.53, 35.99], [-12.49, 4.63, 34.71], [-16.18, 2.48, 32.36], [-14.34, 3.6, 31.06], [-1.4, 2.39, 43.38], [-18.02, 3.49, 42.07], [-16.18, 4.61, 39.65], [-1.41, 2.44, 38.36], [-18.02, 3.53, 35.99], [-16.18, 4.63, 34.71], [-1.43, 2.5, 32.29], [-18.01, 3.6, 31.06]], "largest_force_eV_per_A": 0.018}, "notes_on_the_results": {"warnings": ["As has few states at its Fermi level, which its faces, strain or doping can therefore move, and it's calculated without spin–orbit coupling."]}, "run_times": ["structure search with the learned potential PET-MAD and D3 (160 atoms): 227 s on 16 vCPUs (AMD EPYC).", "r²SCAN+rVV10 potentials and edges of a bulk crystal in our DFT code (2 atoms): 4 s on 16 vCPUs (AMD EPYC).", "HSE06 band edges of a bulk crystal in our DFT code (2 atoms): 9 s on 16 vCPUs (AMD EPYC).", "r²SCAN+rVV10 relaxation of a slab in our DFT code, 3 runs (80 to 160 atoms): 111 to 1,297 s each on 16 vCPUs (AMD EPYC, Intel Xeon).", "r²SCAN+rVV10 single point of a slab in our DFT code, 2 runs (80 to 160 atoms): 259 to 807 s each on 60 vCPUs (AMD EPYC).", "r²SCAN+rVV10 single point of a slab in our DFT code (80 atoms): 249 s on 16 vCPUs (AMD EPYC)."]}